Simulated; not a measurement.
{"formula": "Hf3Mn", "space_group": "Immm", "property": "magnetic ground state among collinear orders", "method": {"name": "r²SCAN", "program": "dft", "known_error": "On metals of V to Ni other than oxides and halides in our tests, it told rightly whether a magnet has a net moment or is an antiferromagnet in 82 of 96, made strong magnets' net moments 14% too large on average, and gave moments to 13 of 22 that have no magnetic order. Its competing phases and elements may have used any of our builds. Put on one zero, their energies agreed within 0.13 meV per atom in nine of ten, but about one magnetic run in fifty ended in another state."}, "notes": ["The values leave out spin–orbit coupling."], "structure": {"cell": {"a": 3.262, "b": 4.794, "c": 9.713}, "sites": [["Hf", "2a", 0, 0, 0], ["Hf", "4j", 0.5, 0, 0.292], ["Mn", "2c", 0.5, 0.5, 0]], "relaxed_in": "r²SCAN", "starting_structure": "a guess, made by putting other elements into a known structure and scaling its cell"}, "values": {"magnetic_order": "none", "kind_of_order_is_decided_in_this_method": true, "net_moment_μB_per_formula_unit": 0.0}, "ground_state": {"method": "r²SCAN", "program": "dft", "energy_above_hull_meV_per_atom": 96}, "notes_on_the_results": {"notes": ["No lower state came from starting with parallel or opposed spins."]}}